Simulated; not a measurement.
{"series": "Vacancies, alone or with a guest, diffusing along the coincidence interface of NiAl(110) with Ru(0001)", "what_changes": "the moving element", "about": "These values are gathered from the members' own records, and the series may have further members that aren't given here. A pair of members is compared in the methods that have both. The methods disagree on it if two put it in opposite orders, each by more than any stated margin, and it's otherwise too close to tell if one is within that margin. Signs are counted likewise. A percentage is null where the mean size is within the margin. Agreement between methods doesn't show that they're right.", "quantities": [{"quantity": "migration barrier in the easiest direction, in eV", "methods_and_checks": ["r²SCAN forms and saddles in the DFT code, from a learned potential's search, with the other methods as single points on those structures, scaled to their own lattices. They're at 0 K, with one defect in a small periodic cell. Each migration barrier counts from the lowest state in its own cell, so an interface that binds the mover can have a higher one than the crystal and still carry more. A migration barrier leaves out the cost of forming the defect. Antisites weren't sought beside a guest, while one of the host's own defects stands for any small group that was found with that atom less or more. Guests weren't tried inside the liner or cap. This sort missed its lab check, of activation energies along wires' interfaces. Differences between liners or caps were off by 0.39 eV, or 128% of their measured size. Real liners and caps are often amorphous, and ours are crystals."], "members": [{"member": "the Al vacancy", "note": "At the interface its lowest form is Ni on Al and an empty site of Ni, which in r²SCAN is 0.88 eV under the lowest listed one with no antisite. In the perfect crystal its lowest form is Ni on Al and an empty site of Ni, which in r²SCAN is 0.48 eV under the lowest listed one with no antisite. For the Al vacancy, at the interface: in this narrow cell it can travel through its periodic image, by a closed row of displaced atoms or by leaving a part of itself behind, which is no lone defect's route. Such forms, and the hops whose proposed paths do so, were set aside. ", "r²SCAN": 1.91, "PBEsol": 1.9, "RPBE": 1.67}, {"member": "S in place of Ni, with one Ni vacancy", "note": "For S in place of Ni, with one Ni vacancy, at the interface: its route along [1-10] passes a form with an atom on another element's site, and such routes weren't sought systematically. For S in place of Ni, with one Ni vacancy, at the interface: its highest hop along [1-10] moves 3 atoms at once, by 6.5 Å in all, in a cell only 8.1 Å wide, so its barrier may depend on that width. At the interface a lone Ni vacancy's lowest route passes through antisites in r²SCAN. Those weren't sought systematically beside the guest, so the guest's barrier may be too high, and its values don't compare with that vacancy's.", "r²SCAN": 3.04, "PBEsol": 2.86, "RPBE": 2.64}, {"member": "Cl in place of Ni, with one Ni vacancy", "note": "For Cl in place of Ni, with one Ni vacancy, at the interface: its route along [1-10] passes a form with an atom on another element's site, and such routes weren't sought systematically. At the interface a lone Ni vacancy's lowest route passes through antisites in r²SCAN. Those weren't sought systematically beside the guest, so the guest's barrier may be too high, and its values don't compare with that vacancy's.", "r²SCAN": 2.58, "PBEsol": 2.43, "RPBE": 2.22}, {"member": "the Ni vacancy", "note": "For the Ni vacancy, at the interface: in this narrow cell it can travel through its periodic image, by a closed row of displaced atoms or by leaving a part of itself behind, which is no lone defect's route. Such forms, and the hops whose proposed paths do so, were set aside. For the Ni vacancy, at the interface: its highest hop along [1-10] moves 3 atoms at once, by 6.6 Å in all, in a cell only 8.1 Å wide, so its barrier may depend on that width.", "r²SCAN": 1.78, "PBEsol": 1.58, "RPBE": 1.47}], "agreement": {"margin": 0.05, "all methods": {"on_each_member's_sign": {"agree": 4, "disagree": 0}, "on_each_pair's_order": {"agree": 6, "disagree": 0}}, "PBEsol against r²SCAN": {"on_each_member's_sign": {"agree": 4, "disagree": 0}, "on_each_pair's_order": {"agree": 6, "disagree": 0}, "mean_difference": -0.135, "mean_absolute_difference_as_percent_of_the_mean_size": 5.8, "mean_absolute_difference_in_changes_between_members_as_percent_of_their_mean_size": 13.5}, "RPBE against r²SCAN": {"on_each_member's_sign": {"agree": 4, "disagree": 0}, "on_each_pair's_order": {"agree": 6, "disagree": 0}, "mean_difference": -0.327, "mean_absolute_difference_as_percent_of_the_mean_size": 14.1, "mean_absolute_difference_in_changes_between_members_as_percent_of_their_mean_size": 11.9}}}, {"quantity": "segregation energy of the lowest state, in eV (negative where it's bound)", "methods_and_checks": ["r²SCAN forms and saddles in the DFT code, from a learned potential's search, with the other methods as single points on those structures, scaled to their own lattices. They're at 0 K, with one defect in a small periodic cell. Each migration barrier counts from the lowest state in its own cell, so an interface that binds the mover can have a higher one than the crystal and still carry more. A migration barrier leaves out the cost of forming the defect. Antisites weren't sought beside a guest, while one of the host's own defects stands for any small group that was found with that atom less or more. Guests weren't tried inside the liner or cap. This sort missed its lab check, of activation energies along wires' interfaces. Differences between liners or caps were off by 0.39 eV, or 128% of their measured size. Real liners and caps are often amorphous, and ours are crystals. "], "members": [{"member": "the Al vacancy", "note": "At the interface its lowest form is Ni on Al and an empty site of Ni, which in r²SCAN is 0.88 eV under the lowest listed one with no antisite. In the perfect crystal its lowest form is Ni on Al and an empty site of Ni, which in r²SCAN is 0.48 eV under the lowest listed one with no antisite. For the Al vacancy, at the interface: in this narrow cell it can travel through its periodic image, by a closed row of displaced atoms or by leaving a part of itself behind, which is no lone defect's route. Such forms, and the hops whose proposed paths do so, were set aside. ", "r²SCAN": -0.5, "PBEsol": -0.41, "RPBE": -0.38}, {"member": "S in place of Ni, with one Ni vacancy", "note": "For S in place of Ni, with one Ni vacancy, at the interface: its route along [1-10] passes a form with an atom on another element's site, and such routes weren't sought systematically. For S in place of Ni, with one Ni vacancy, at the interface: its highest hop along [1-10] moves 3 atoms at once, by 6.5 Å in all, in a cell only 8.1 Å wide, so its barrier may depend on that width. At the interface a lone Ni vacancy's lowest route passes through antisites in r²SCAN. Those weren't sought systematically beside the guest, so the guest's barrier may be too high, and its values don't compare with that vacancy's.", "r²SCAN": -2.41, "PBEsol": -2.25, "RPBE": -2.09}, {"member": "Cl in place of Ni, with one Ni vacancy", "note": "For Cl in place of Ni, with one Ni vacancy, at the interface: its route along [1-10] passes a form with an atom on another element's site, and such routes weren't sought systematically. At the interface a lone Ni vacancy's lowest route passes through antisites in r²SCAN. Those weren't sought systematically beside the guest, so the guest's barrier may be too high, and its values don't compare with that vacancy's.", "r²SCAN": -1.7, "PBEsol": -1.58, "RPBE": -1.42}, {"member": "the Ni vacancy", "note": "For the Ni vacancy, at the interface: in this narrow cell it can travel through its periodic image, by a closed row of displaced atoms or by leaving a part of itself behind, which is no lone defect's route. Such forms, and the hops whose proposed paths do so, were set aside. For the Ni vacancy, at the interface: its highest hop along [1-10] moves 3 atoms at once, by 6.6 Å in all, in a cell only 8.1 Å wide, so its barrier may depend on that width.", "r²SCAN": -0.42, "PBEsol": -0.34, "RPBE": -0.35}], "agreement": {"margin": 0.05, "all methods": {"on_each_member's_sign": {"agree": 4, "disagree": 0}, "on_each_pair's_order": {"agree": 5, "disagree": 0, "too_close_to_tell": 1}}, "PBEsol against r²SCAN": {"on_each_member's_sign": {"agree": 4, "disagree": 0}, "on_each_pair's_order": {"agree": 6, "disagree": 0}, "mean_difference": 0.113, "mean_absolute_difference_as_percent_of_the_mean_size": 8.9, "mean_absolute_difference_in_changes_between_members_as_percent_of_their_mean_size": 3.8}, "RPBE against r²SCAN": {"on_each_member's_sign": {"agree": 4, "disagree": 0}, "on_each_pair's_order": {"agree": 5, "disagree": 0, "too_close_to_tell": 1}, "mean_difference": 0.198, "mean_absolute_difference_as_percent_of_the_mean_size": 15.7, "mean_absolute_difference_in_changes_between_members_as_percent_of_their_mean_size": 12.7}}}, {"quantity": "migration barrier in the easiest direction less the perfect crystal's, in eV", "methods_and_checks": ["r²SCAN forms and saddles in the DFT code, from a learned potential's search, with the other methods as single points on those structures, scaled to their own lattices. They're at 0 K, with one defect in a small periodic cell. Each migration barrier counts from the lowest state in its own cell, so an interface that binds the mover can have a higher one than the crystal and still carry more. A migration barrier leaves out the cost of forming the defect. Antisites weren't sought beside a guest, while one of the host's own defects stands for any small group that was found with that atom less or more. Guests weren't tried inside the liner or cap. This sort missed its lab check, of activation energies along wires' interfaces. Differences between liners or caps were off by 0.39 eV, or 128% of their measured size. Real liners and caps are often amorphous, and ours are crystals."], "members": [{"member": "the Al vacancy", "note": "At the interface its lowest form is Ni on Al and an empty site of Ni, which in r²SCAN is 0.88 eV under the lowest listed one with no antisite. In the perfect crystal its lowest form is Ni on Al and an empty site of Ni, which in r²SCAN is 0.48 eV under the lowest listed one with no antisite. For the Al vacancy, at the interface: in this narrow cell it can travel through its periodic image, by a closed row of displaced atoms or by leaving a part of itself behind, which is no lone defect's route. Such forms, and the hops whose proposed paths do so, were set aside. ", "r²SCAN": -0.08, "PBEsol": 0.0, "RPBE": 0.02}, {"member": "S in place of Ni, with one Ni vacancy", "note": "For S in place of Ni, with one Ni vacancy, at the interface: its route along [1-10] passes a form with an atom on another element's site, and such routes weren't sought systematically. For S in place of Ni, with one Ni vacancy, at the interface: its highest hop along [1-10] moves 3 atoms at once, by 6.5 Å in all, in a cell only 8.1 Å wide, so its barrier may depend on that width. At the interface a lone Ni vacancy's lowest route passes through antisites in r²SCAN. Those weren't sought systematically beside the guest, so the guest's barrier may be too high, and its values don't compare with that vacancy's.", "r²SCAN": 0.37, "PBEsol": 0.36, "RPBE": 0.33}, {"member": "Cl in place of Ni, with one Ni vacancy", "note": "For Cl in place of Ni, with one Ni vacancy, at the interface: its route along [1-10] passes a form with an atom on another element's site, and such routes weren't sought systematically. At the interface a lone Ni vacancy's lowest route passes through antisites in r²SCAN. Those weren't sought systematically beside the guest, so the guest's barrier may be too high, and its values don't compare with that vacancy's.", "r²SCAN": -0.45, "PBEsol": -0.37, "RPBE": -0.36}, {"member": "the Ni vacancy", "note": "For the Ni vacancy, at the interface: in this narrow cell it can travel through its periodic image, by a closed row of displaced atoms or by leaving a part of itself behind, which is no lone defect's route. Such forms, and the hops whose proposed paths do so, were set aside. For the Ni vacancy, at the interface: its highest hop along [1-10] moves 3 atoms at once, by 6.6 Å in all, in a cell only 8.1 Å wide, so its barrier may depend on that width.", "r²SCAN": -1.01, "PBEsol": -1.06, "RPBE": -0.91}], "agreement": {"margin": 0.05, "all methods": {"on_each_member's_sign": {"agree": 3, "disagree": 0, "too_close_to_tell": 1}, "on_each_pair's_order": {"agree": 6, "disagree": 0}}, "PBEsol against r²SCAN": {"on_each_member's_sign": {"agree": 3, "disagree": 0, "too_close_to_tell": 1}, "on_each_pair's_order": {"agree": 6, "disagree": 0}, "mean_difference": 0.025, "mean_absolute_difference_as_percent_of_the_mean_size": 11.5, "mean_absolute_difference_in_changes_between_members_as_percent_of_their_mean_size": 10.6}, "RPBE against r²SCAN": {"on_each_member's_sign": {"agree": 3, "disagree": 0, "too_close_to_tell": 1}, "on_each_pair's_order": {"agree": 6, "disagree": 0}, "mean_difference": 0.0625, "mean_absolute_difference_as_percent_of_the_mean_size": 17.3, "mean_absolute_difference_in_changes_between_members_as_percent_of_their_mean_size": 9.5}}}, {"quantity": "activation energy of that mover's dilute flux in the easiest direction less the perfect crystal's, in eV (with the segregation energy counted)", "methods_and_checks": ["r²SCAN forms and saddles in the DFT code, from a learned potential's search, with the other methods as single points on those structures, scaled to their own lattices. They're at 0 K, with one defect in a small periodic cell. Each migration barrier counts from the lowest state in its own cell, so an interface that binds the mover can have a higher one than the crystal and still carry more. A migration barrier leaves out the cost of forming the defect. Antisites weren't sought beside a guest, while one of the host's own defects stands for any small group that was found with that atom less or more. Guests weren't tried inside the liner or cap. This sort missed its lab check, of activation energies along wires' interfaces. Differences between liners or caps were off by 0.39 eV, or 128% of their measured size. Real liners and caps are often amorphous, and ours are crystals. "], "members": [{"member": "the Al vacancy", "note": "At the interface its lowest form is Ni on Al and an empty site of Ni, which in r²SCAN is 0.88 eV under the lowest listed one with no antisite. In the perfect crystal its lowest form is Ni on Al and an empty site of Ni, which in r²SCAN is 0.48 eV under the lowest listed one with no antisite. For the Al vacancy, at the interface: in this narrow cell it can travel through its periodic image, by a closed row of displaced atoms or by leaving a part of itself behind, which is no lone defect's route. Such forms, and the hops whose proposed paths do so, were set aside. ", "r²SCAN": -0.58, "PBEsol": -0.41, "RPBE": -0.36}, {"member": "S in place of Ni, with one Ni vacancy", "note": "For S in place of Ni, with one Ni vacancy, at the interface: its route along [1-10] passes a form with an atom on another element's site, and such routes weren't sought systematically. For S in place of Ni, with one Ni vacancy, at the interface: its highest hop along [1-10] moves 3 atoms at once, by 6.5 Å in all, in a cell only 8.1 Å wide, so its barrier may depend on that width. At the interface a lone Ni vacancy's lowest route passes through antisites in r²SCAN. Those weren't sought systematically beside the guest, so the guest's barrier may be too high, and its values don't compare with that vacancy's.", "r²SCAN": -2.03, "PBEsol": -1.89, "RPBE": -1.76}, {"member": "Cl in place of Ni, with one Ni vacancy", "note": "For Cl in place of Ni, with one Ni vacancy, at the interface: its route along [1-10] passes a form with an atom on another element's site, and such routes weren't sought systematically. At the interface a lone Ni vacancy's lowest route passes through antisites in r²SCAN. Those weren't sought systematically beside the guest, so the guest's barrier may be too high, and its values don't compare with that vacancy's.", "r²SCAN": -2.14, "PBEsol": -1.95, "RPBE": -1.78}, {"member": "the Ni vacancy", "note": "For the Ni vacancy, at the interface: in this narrow cell it can travel through its periodic image, by a closed row of displaced atoms or by leaving a part of itself behind, which is no lone defect's route. Such forms, and the hops whose proposed paths do so, were set aside. For the Ni vacancy, at the interface: its highest hop along [1-10] moves 3 atoms at once, by 6.6 Å in all, in a cell only 8.1 Å wide, so its barrier may depend on that width.", "r²SCAN": -1.44, "PBEsol": -1.4, "RPBE": -1.26}], "agreement": {"margin": 0.05, "all methods": {"on_each_member's_sign": {"agree": 4, "disagree": 0}, "on_each_pair's_order": {"agree": 5, "disagree": 0, "too_close_to_tell": 1}}, "PBEsol against r²SCAN": {"on_each_member's_sign": {"agree": 4, "disagree": 0}, "on_each_pair's_order": {"agree": 6, "disagree": 0}, "mean_difference": 0.135, "mean_absolute_difference_as_percent_of_the_mean_size": 8.7, "mean_absolute_difference_in_changes_between_members_as_percent_of_their_mean_size": 9.1}, "RPBE against r²SCAN": {"on_each_member's_sign": {"agree": 4, "disagree": 0}, "on_each_pair's_order": {"agree": 5, "disagree": 0, "too_close_to_tell": 1}, "mean_difference": 0.257, "mean_absolute_difference_as_percent_of_the_mean_size": 16.6, "mean_absolute_difference_in_changes_between_members_as_percent_of_their_mean_size": 11.2}}}]}